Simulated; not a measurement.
{"property": "local vibrational modes of a defect", "host": "4H-SiC", "formula": "SiC", "defect": "B on a site of Si paired with an interstitial O", "symbol": "B_Si–O_i", "charge": "0", "space_group_of_the_host": "P6_3mc", "series": ["Local modes of B on a site of Si paired with another defect, in 4H-SiC", "Local modes of B_Si–O_i in 4H-SiC, by charge", "Local modes of B_Si–O_i(0) across hosts"], "method": "Every value is calculated by DFT, and not measured, in the plane-wave PAW program VASP 6.6.1, and is in the meta-GGA r²SCAN unless it's under another method's name. The cell has 96 sites, on the lattice of r²SCAN in our DFT code, with one mean-value k-point, a cutoff of 500 eV and the PAW files B_GW, C_GW_new, O_GW_new and Si. Each run began with a rough one in PBEsol. The form and spin that it starts from were the lowest at this charge in HSE06, in a search of many sites, shapes and spins in our DFT code, on an earlier build, in which this charge is stable for some Fermi levels. That leaves out states whose carrier spreads into the host's bands. Such a search misses a lower form in about 4% of cases. r²SCAN relaxed that start, and moved each light atom (B#2 and O#1) by ±0.02 Å along three axes. The other force constants began as the perfect supercell's in r²SCAN, with guessed springs for new bonds. Those that a local mode needs were then calculated, by further moves along it, until at least 95% of it lay along calculated moves. That analysis is by our own code. To compare methods, the screened hybrid HSE06 and the GGAs PBEsol and RPBE were each set to relax the defect in that cell, and to move it there along the highest of those modes, up to three (only the highest of a degenerate set), allowing for a small change in their shape. All keep that one lattice. Each method's own would change its values. There is no dispersion term, spin–orbit coupling, temperature or zero-point expansion of the lattice.", "lab_check": "For modes of heavier atoms, r²SCAN passed a check against 45 measured lines in semiconductors, with none in an oxide. It found no mode for one. Its harmonic values of the rest were 2.0% off on average and 9% at worst, and its changes between defects in one host were 8% off, with the right sign in 269 of the 270 that were over 3%. HSE06 was about 2% off, and PBEsol and RPBE 3 to 4% too low. Over both H and heavier atoms, 45 isotope shifts were 4.6% off. Most of the measured lines were read in abstracts, reviews and tables, and no mode in a gap of the host's bands was among them.", "known_error": "In 95 defects in oxides, nitrides and other crystals with wide gaps, a cell of about twice this size changed local modes by 0.5% on average and 2.6% at most, but for one that relaxed otherwise. A 2×2×2 k-mesh changed those of about 120 defects by 0.2% on average and 3% at most. Harder PAW files at 950 eV changed 115 defects' modes by 0.5% on average and 7% at most. Moving every atom changed three defects' by at most 0.2%. A mode near a band's edge can count as local in one cell and not in another, and one can be missed if it's weakly localised, above all in a gap, or if it lies mostly on a displaced neighbour. Under 1,000 cm⁻¹ HSE06's values, which come from its forces, are now and then rough. ", "definitions": "A local mode here lies outside the perfect crystal's phonon bands (over 1% above their top, or in a gap and 2.5% clear of them), and has at least 30% of its kinetic energy on the light atoms and their neighbours. The defect's other atoms may have modes of their own, which are given apart, and only where they were calculated and lie over 2% above the bands. The point group is that of the atoms within about 3 Å of the defect, to 0.05 Å. Modes that it makes degenerate are given as one, at their mean, since the cell's shape and its k-points can split them, and can lower the point group too. Wavenumbers are harmonic unless they're called anharmonic, and are for each element's commonest isotope. Whether a mode shows in infrared absorption or Raman scattering isn't calculated. A light atom's force constants and own wavenumbers are with every other atom held, along its three principal axes, and aren't lines of a spectrum. Its quartiles are those of the wavenumbers among which its kinetic energy along that axis is shared once all atoms move. Inside the host's bands these are rough, since they rest mostly on the perfect crystal's force constants, and are no sharp lines. A small v is a vacancy.", "structure_in_r²SCAN": {"shape": "One O lies 0.91 Å from a 4-fold site of Si, with 1 B at 1.37 Å and 1 C at 1.45 Å. One B lies 0.51 Å from a 4-fold site of Si, with 1 O at 1.37 Å and 2 C at 1.59 Å. Those two atoms are 1.37 Å apart.", "point_group": "C1, but within 0.15 Å of Cs", "atoms_Å": {"O#1": "0.000 0.000 0.000", "B#2": "1.141 0.596 -0.483", "C#3": "-0.975 -0.641 -0.859", "C#4": "0.907 2.131 -0.815", "C#5": "2.341 -0.396 -0.808", "C#6": "0.853 0.414 2.080"}, "largest_force_left_eV/Å": 0.009}, "electrons_in_r²SCAN": {"net_spin_μB": 1, "moments_in_the_atoms'_spheres_μB": {"O#1": 0.06, "C#6": 0.42}, "least_gap_within_one_spin_at_the_k_point_eV": 2.02, "energies_of_other_net_spins_above_it_unrelaxed_eV": {"3 μB": 3.02}}, "top_of_the_host's_phonon_bands_in_r²SCAN": "956 cm⁻¹, from the force constants of a perfect cell of 160 sites. Those lack the long-range field of the longest longitudinal optical waves, which may lie higher, or in a gap. Without that field a gap among the optical bands can also close, and a mode in it then isn't listed.", "local_modes": [{"r²SCAN_wavenumber_cm⁻¹": 1226, "degeneracy": 1, "lies": "28% above the host's phonon bands", "motion": "It's shared by O#1 and B#2.", "shares_of_its_kinetic_energy": {"B#2": 0.51, "O#1": 0.43, "C#3": 0.04}, "moves_for_a_longest_of_1": {"O#1": "-0.66 -0.37 0.07", "B#2": "0.84 0.42 -0.35", "C#3": "0.17 0.11 0.18", "C#5": "-0.06 -0.01 0.01"}, "changes_of_bonds_with_those_moves": {"O#1–B#2": 1.73, "B#2–C#4": -0.36, "B#2–C#5": -0.48, "O#1–C#3": -0.84}, "direction_of_B#2's_move": "69° from the c axis", "isotopes_in_r²SCAN": [{"change": "¹⁰B in place of ¹¹B at B#2", "wavenumber_cm⁻¹": 1258, "shift_cm⁻¹": 31.7}, {"change": "¹⁸O in place of ¹⁶O at O#1", "wavenumber_cm⁻¹": 1198, "shift_cm⁻¹": -28.7}, {"change": "¹³C in place of ¹²C at C#3", "wavenumber_cm⁻¹": 1224, "shift_cm⁻¹": -1.8}], "by_method_cm⁻¹": {"r²SCAN": 1226, "HSE06": 1260, "PBEsol": 1200, "RPBE": 1189}, "methods'_range_as_%_of_their_mean": 5.9}, {"r²SCAN_wavenumber_cm⁻¹": 1040, "degeneracy": 1, "lies": "9% above the host's phonon bands", "shares_of_its_kinetic_energy": {"B#2": 0.49, "C#4": 0.21, "C#5": 0.19}, "moves_for_a_longest_of_1": {"B#2": "0.44 -0.90 0.00", "C#3": "-0.02 0.06 -0.01", "C#4": "-0.14 0.62 -0.04", "C#5": "-0.38 0.45 0.04"}, "changes_of_bonds_with_those_moves": {"B#2–C#4": 1.56, "B#2–C#5": -1.47}, "direction_of_B#2's_move": "90° from the c axis", "isotopes_in_r²SCAN": [{"change": "¹⁰B in place of ¹¹B at B#2", "wavenumber_cm⁻¹": 1065, "shift_cm⁻¹": 25.7}], "by_method_cm⁻¹": {"r²SCAN": 1040, "HSE06": 1056, "PBEsol": 1035, "RPBE": 1043}, "methods'_range_as_%_of_their_mean": 2.0}, {"r²SCAN_wavenumber_cm⁻¹": 992, "degeneracy": 1, "lies": "4% above the host's phonon bands, but so near them that the longest longitudinal optical waves, which the cell lacks, may reach it", "shares_of_its_kinetic_energy": {"C#3": 0.35, "B#2": 0.17, "O#1": 0.16, "C#4": 0.11, "C#5": 0.11}, "moves_for_a_longest_of_1": {"O#1": "0.40 0.28 0.33", "B#2": "0.64 0.30 -0.17", "C#3": "-0.58 -0.44 -0.68", "C#4": "-0.26 -0.49 0.10", "C#5": "-0.54 0.08 0.09"}, "changes_of_bonds_with_those_moves": {"O#1–B#2": 0.38, "B#2–C#4": -0.69, "B#2–C#5": -0.81, "O#1–C#3": 1.58}, "isotopes_in_r²SCAN": [{"change": "¹⁰B in place of ¹¹B at B#2", "wavenumber_cm⁻¹": 999, "shift_cm⁻¹": 7.4}, {"change": "¹⁸O in place of ¹⁶O at O#1", "wavenumber_cm⁻¹": 982, "shift_cm⁻¹": -9.4}, {"change": "¹³C in place of ¹²C at C#3", "wavenumber_cm⁻¹": 979, "shift_cm⁻¹": -12.4}], "by_method_cm⁻¹": {"r²SCAN": 992, "HSE06": 1027, "PBEsol": 986, "RPBE": 975}, "methods'_range_as_%_of_their_mean": 5.2}], "light_atoms_in_r²SCAN": [{"atom": "B#2", "neighbours_Å": {"O#1": 1.374, "C#4": 1.589, "C#5": 1.59}, "principal_axes": [{"axis": "0.84 0.43 -0.31", "force_constant_eV/Å²": 41.1, "own_wavenumber_cm⁻¹": 1007, "quartiles_cm⁻¹": [580, 1230, 1230]}, {"axis": "-0.46 0.89 0.01", "force_constant_eV/Å²": 28.4, "own_wavenumber_cm⁻¹": 838, "quartiles_cm⁻¹": [570, 910, 1040]}, {"axis": "0.28 0.14 0.95", "force_constant_eV/Å²": 13.2, "own_wavenumber_cm⁻¹": 570, "quartiles_cm⁻¹": [520, 550, 590]}]}, {"atom": "O#1", "neighbours_Å": {"B#2": 1.374, "C#3": 1.449}, "angle_between_them_°": 123, "principal_axes": [{"axis": "-0.87 -0.50 -0.02", "force_constant_eV/Å²": 50.1, "own_wavenumber_cm⁻¹": 923, "quartiles_cm⁻¹": [430, 990, 1230]}, {"axis": "-0.07 0.07 0.99", "force_constant_eV/Å²": 15.5, "own_wavenumber_cm⁻¹": 513, "quartiles_cm⁻¹": [290, 360, 550]}, {"axis": "-0.50 0.86 -0.10", "force_constant_eV/Å²": 2.61, "own_wavenumber_cm⁻¹": 211, "quartiles_cm⁻¹": [90, 90, 90]}]}], "bonds_by_method_Å": {"O#1–B#2": {"r²SCAN": 1.374, "HSE06": 1.372, "PBEsol": 1.391, "RPBE": 1.391}}, "host_crystal": {"primitive_cell_Å": ["3.0779 0.0000 0.0000", "-1.5390 2.6655 0.0000", "0.0000 0.0000 10.0772"], "supercell_matrices": {"96 sites": [[4, 2, 0], [-2, 2, 0], [1, 2, 1]]}}, "run_times": ["r²SCAN relaxation, force constants and local modes, in VASP, in the small cell (97 atoms): 4,980 s on 16 vCPUs (AMD EPYC).", "HSE06 relaxation and displacements, in VASP, in the small cell (97 atoms): 3,461 s on 32 vCPUs (AMD EPYC).", "PBEsol relaxation and displacements, in VASP, in the small cell (97 atoms): 802 s on 16 vCPUs (AMD EPYC).", "RPBE relaxation and displacements, in VASP, in the small cell (97 atoms): 996 s on 16 vCPUs (Intel Xeon).", "r²SCAN single point at another spin, in VASP, in the small cell (97 atoms): 214 s on 16 vCPUs (AMD EPYC)."]}